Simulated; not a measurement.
{"material": "Pca2₁ HfO₂(210) on P3₁21 AlPO₄(10-10)", "family": "junctions of semiconductors and insulators", "design": {"substrate": "AlPO4", "film": "HfO2 Pca2_1", "fit": 1}, "method": "One abrupt interface between two stoichiometric slabs in vacuum, at 0 K, with the film strained to the substrate. Indices are on the axes of each space group's standard setting. Each crystal was relaxed beforehand in r²SCAN+rVV10 in VASP. The learned potential PET-MAD ranked its faces and endings, and with D3 chose the arrangement, and but for magnetic metals and some other magnets set the film's thinning and inner displacements and each slab's far face, which DFT holds as they are. r²SCAN+rVV10 in our DFT code (PAW, 480 eV, dipole correction) relaxed up to 6 Å on each side of the interface, and the same atoms of each slab alone, for up to three pairs of endings. The values are those of the pair with the highest work of separation less the cost of its two cuts, which is the potential's less what the bare slabs gain in DFT. Band edges are those of the unstrained bulk crystals in HSE06, plus any spin–orbit shift from r²SCAN in VASP, lined up by the atoms' potentials in each slab's middle, and followed to the interface along any field there.", "check_against_measurements": {"summary": "The valence offsets were compared with published measurements on 103 pairs, whatever face was measured, and the conduction offsets on 40, many of them derived from measured gaps. They were 0.91 and 0.93 eV off (root mean square). Half of the valence offsets were within 0.38 eV, but 19 missed by over 1 eV, and the worst by 3.9 eV. Sorted afterwards, those with a face that is said to be made neutral by a partly filled plane, or with a warning of a field, did no better than predicting no change, and those with a gap of over 6 eV were about 1.2 eV off. The work and the dipole are unchecked. About a fifth of the library was added after this comparison: most of its magnets, ordered alloys and semimetals, every crystal of over 24 atoms, and those with Pr, Nd or a noble gas.", "properties": {"valence offset": {"bar": "missed, with a mean error in a change of 0.92 eV, against a bar of 0.35 and 1.76 for predicting no change", "least_change_taken_as_resolved": "0.95 eV"}, "conduction offset": {"bar": "missed, with a mean error in a change of 0.70 eV, against a bar of 0.35 and 1.42 for predicting no change", "least_change_taken_as_resolved": "0.95 eV"}}}, "warnings": ["Nothing tests how far the two crystals would react in time, or whether this interface could be grown. Other faces, endings or oxygen contents can give very different values."], "caution": "Some of these results are doubtful; see the notes after them.", "substrate": {"formula": "AlPO4", "space_group": "P3_121", "lattice_lengths_A": [4.892, 4.892, 10.883], "face": "(10-10)", "cells_in_the_ending": 1, "outer_planes_before_relaxing": "O, PO at 1.2 Å, AlO at 1.8 Å, O₂ at 2.4 Å", "on_the_relaxed_bare_face": "each element's outermost atom lies at a depth of 0.0 Å for O, 1.2 Å for P and 1.8 Å for Al", "hse06_gap_eV": 7.84, "r2scan_rvv10_gap_without_spin_orbit_coupling_eV": 6.56, "spin_orbit_coupling_included": false, "bare_ionisation_energy_eV": 12.77, "bare_electron_affinity_eV": 4.93}, "film": {"formula": "HfO2", "space_group": "Pca2_1", "lattice_lengths_A": [5.223, 5.015, 5.037], "face": "(210)", "cells_in_the_ending": 1, "outer_planes_before_relaxing": "HfO, HfO at 0.3 Å, O₃ at 0.7 Å, O₂ at 1.1 Å", "on_the_relaxed_bare_face": "each element's outermost atom lies at a depth of 0.0 Å for O and 0.7 Å for Hf", "note": "The lattice lengths are the unstrained crystal's, and the bare levels the strained film's.", "hse06_gap_eV": 6.04, "r2scan_rvv10_gap_without_spin_orbit_coupling_eV": 4.95, "spin_orbit_coupling_included": true, "bare_ionisation_energy_eV": 7.58, "bare_electron_affinity_eV": 1.54}, "fit": "1 cell of HfO₂(210) on 1 of AlPO₄(10-10), with [001] along [1-210], in 53.2 Å² and 186 atoms; the film is strained by −2.9% and −3.8% in the plane and +2.6% along its normal", "values": {"valence_offset_eV": 4.01, "conduction_offset_eV": 2.21, "work_of_separation_J_per_m2": 1.5, "shortest_distance_across_A": 1.7, "interface_dipole_eV": -1.18, "alignment": "staggered (type II), with the lower conduction edge in AlPO₄ and the higher valence edge in HfO₂"}, "standard_errors": {}, "definitions": {"valence_offset_eV": "The film's valence edge less the substrate's.", "conduction_offset_eV": "The film's conduction edge less the substrate's.", "work_of_separation_J_per_m2": "The energy to part the interface into two relaxed slabs, with the film still strained.", "shortest_distance_across_A": "The shortest distance between an atom of the substrate and one of the film.", "interface_dipole_eV": "How far joining raises the film's levels against the substrate's, from where a common vacuum level puts them."}, "search": ["the learned potential PET-MAD, with D3's dispersion, relaxed 32 placings, and has a work of separation of 1.66 J/m² for this one", "AlPO₄ ends, before relaxing and in one cell of its face, in O, PO at 1.2 Å, AlO at 1.8 Å, O₂ at 2.4 Å", "HfO₂ ends, before relaxing and in one cell of its face, in HfO, HfO at 0.3 Å, O₃ at 0.7 Å, O₂ at 1.1 Å"], "other_endings": [], "bonding": "shortest distance across 1.70 Å (O–Al, the film's atom first); contacts within 1.17 times their covalent radii and 0.7 Å of both atoms' shortest: O–Al 1.9 per nm² at 1.70 Å, Hf–O 3.8 per nm² at 2.08–2.50 Å", "structure": {"cell_A": [[4.892, 0.0, 0.0], [0.0, 10.883, 0.0], [0.0, 0.0, 56.0]], "symbols": "O O P Al O O O O Al P O O O O O O P Al Al P O O O O O O Al P O O O O O O P Al Al P O O O O O O Al P O O O O O O P Al Al P O O O O O O Al P O O O O O O P Al Al P O O O O O O Al P O O O O Al P O O O Hf Hf O O O O O O Hf Hf O O Hf Hf O O O O O O Hf Hf O O Hf Hf O O O O O O Hf Hf O O Hf Hf O O O O O O Hf Hf O O Hf Hf O O O O O O Hf Hf O O Hf Hf O O O O O O Hf Hf O O Hf Hf O O O O O O Hf Hf O O Hf Hf O O O O O O Hf Hf O", "substrate_atoms": 90, "positions_from_the_learned_potential_A": [[4.5, 2.46, 6.58], [2.45, 1.32, 7.61], [3.93, 1.81, 7.74], [1.43, 0.25, 8.42], [4.66, 0.5, 8.25], [3.94, 2.71, 9.05], [3.71, 8.45, 8.95], [1.91, 10.12, 9.68], [3.44, 2.73, 10.64], [2.85, 8.9, 10.04], [1.88, 7.85, 10.62], [1.77, 2.13, 10.81], [3.64, 9.49, 11.28], [3.63, 4.21, 11.46], [4.44, 1.39, 11.76], [4.46, 6.53, 11.87], [1.08, 1.71, 12.11], [1.15, 7.26, 12.04], [3.46, 10.72, 12.42], [3.58, 5.42, 12.41], [1.81, 0.49, 12.67], [2.15, 5.9, 12.6], [1.1, 2.86, 13.1], [1.08, 8.54, 13.26], [4.1, 4.93, 13.77], [4.2, 10.21, 13.91], [0.19, 3.63, 14.39], [0.19, 9.07, 14.39], [4.2, 7.92, 14.87], [4.1, 2.33, 15.0], [1.08, 9.58, 15.51], [1.15, 4.3, 15.66], [2.15, 1.3, 16.13], [1.99, 6.59, 16.14], [3.57, 1.81, 16.34], [3.57, 7.26, 16.34], [1.13, 0.0, 16.67], [1.13, 5.44, 16.67], [4.43, 0.67, 16.87], [4.6, 5.95, 16.88], [3.6, 2.96, 17.35], [3.53, 8.56, 17.5], [1.66, 4.93, 18.01], [1.75, 10.21, 18.14], [2.63, 3.63, 18.62], [2.64, 9.07, 18.62], [1.75, 7.92, 19.11], [1.66, 2.33, 19.24], [3.53, 9.58, 19.75], [3.6, 4.3, 19.9], [4.6, 1.3, 20.37], [4.43, 6.59, 20.38], [1.13, 1.81, 20.58], [1.13, 7.26, 20.58], [3.57, 0.0, 20.91], [3.57, 5.44, 20.91], [1.99, 0.67, 21.1], [2.15, 5.95, 21.12], [1.15, 2.96, 21.59], [1.08, 8.56, 21.74], [4.1, 4.93, 22.24], [4.2, 10.21, 22.38], [0.19, 3.63, 22.86], [0.19, 9.07, 22.86], [4.2, 7.92, 23.34], [4.1, 2.33, 23.48], [1.07, 9.56, 24.03], [1.22, 4.42, 24.02], [2.21, 1.24, 24.69], [1.83, 6.85, 24.42], [3.63, 1.78, 24.83], [3.46, 7.47, 24.84], [1.2, 10.81, 25.26], [1.14, 5.61, 24.95], [4.52, 0.69, 25.39], [4.47, 5.88, 25.21], [3.65, 2.98, 25.79], [3.5, 8.41, 26.3], [1.86, 5.2, 26.23], [1.76, 10.11, 26.75], [3.5, 4.6, 26.27], [2.52, 8.95, 27.43], [1.55, 7.78, 27.7], [3.19, 9.38, 28.73], [4.39, 4.96, 27.63], [4.66, 6.43, 29.54], [1.44, 6.85, 29.2], [3.93, 5.14, 29.1], [2.42, 5.38, 29.07], [4.4, 3.91, 29.81], [4.53, 5.3, 49.36], [3.31, 4.02, 48.55], [0.31, 9.4, 48.72], [4.17, 0.0, 49.42], [3.98, 7.85, 48.51], [1.56, 7.72, 48.4], [4.48, 2.46, 48.36], [2.0, 2.41, 48.26], [1.99, 10.12, 47.93], [3.2, 0.86, 47.88], [0.31, 6.32, 47.77], [1.98, 5.09, 47.54], [4.46, 9.74, 46.87], [2.77, 8.4, 46.89], [0.67, 2.76, 46.63], [4.37, 4.52, 46.78], [4.21, 1.25, 46.14], [1.78, 1.1, 45.98], [4.08, 6.99, 46.02], [1.58, 6.91, 45.86], [2.25, 3.48, 45.53], [2.85, 5.36, 45.49], [0.48, 10.6, 45.18], [2.2, 9.47, 45.21], [4.77, 2.94, 44.47], [2.95, 1.9, 44.42], [0.44, 7.12, 44.13], [4.66, 8.98, 44.09], [4.09, 5.47, 43.79], [1.67, 5.4, 43.68], [4.12, 0.43, 43.58], [1.65, 0.36, 43.47], [2.27, 7.72, 43.23], [2.9, 9.6, 43.13], [0.43, 3.96, 42.84], [2.3, 2.95, 42.83], [4.75, 7.15, 42.05], [2.88, 6.14, 42.05], [0.45, 0.5, 41.75], [4.72, 2.38, 41.65], [4.09, 9.75, 41.41], [1.67, 9.68, 41.31], [4.12, 4.71, 41.2], [1.65, 4.64, 41.09], [2.27, 1.12, 40.85], [2.9, 3.0, 40.76], [0.43, 8.25, 40.46], [2.3, 7.23, 40.45], [4.75, 0.55, 39.68], [2.88, 10.42, 39.67], [0.45, 4.78, 39.37], [4.72, 6.66, 39.28], [4.09, 3.14, 39.03], [1.67, 3.07, 38.93], [4.12, 8.99, 38.83], [1.65, 8.92, 38.72], [2.27, 5.4, 38.48], [2.9, 7.28, 38.38], [0.43, 1.64, 38.08], [2.3, 0.63, 38.08], [4.75, 4.83, 37.3], [2.88, 3.82, 37.29], [0.45, 9.06, 36.99], [4.72, 0.06, 36.9], [4.09, 7.42, 36.66], [1.67, 7.36, 36.55], [4.12, 2.39, 36.45], [1.65, 2.28, 36.3], [2.22, 9.69, 36.04], [2.91, 0.67, 35.95], [0.47, 5.89, 35.72], [2.31, 4.85, 35.7], [4.67, 9.19, 34.87], [2.9, 8.11, 34.89], [0.43, 2.43, 34.59], [4.68, 4.29, 34.63], [4.06, 0.85, 34.25], [1.65, 0.74, 34.06], [4.21, 6.72, 34.17], [1.74, 6.52, 34.05], [2.0, 3.22, 33.42], [3.06, 4.99, 33.55], [0.39, 10.21, 33.16], [2.04, 8.85, 33.11], [4.5, 2.65, 32.58], [2.79, 1.48, 32.37], [0.71, 6.93, 32.36], [4.44, 8.54, 32.03], [4.41, 5.37, 32.08], [1.95, 5.34, 31.8], [4.07, 0.08, 31.7], [1.61, 10.77, 31.53], [1.78, 7.73, 30.63], [2.9, 9.38, 31.05], [0.78, 3.75, 31.43], [2.1, 2.47, 30.83]], "relaxed_positions_A": [[4.5, 2.46, 6.58], [2.45, 1.32, 7.61], [3.93, 1.81, 7.74], [1.43, 0.25, 8.42], [4.66, 0.5, 8.25], [3.94, 2.71, 9.05], [3.71, 8.45, 8.95], [1.91, 10.12, 9.68], [3.44, 2.73, 10.64], [2.85, 8.9, 10.04], [1.88, 7.85, 10.62], [1.77, 2.13, 10.81], [3.64, 9.49, 11.28], [3.63, 4.21, 11.46], [4.44, 1.39, 11.76], [4.46, 6.53, 11.87], [1.08, 1.71, 12.11], [1.15, 7.26, 12.04], [3.46, 10.72, 12.42], [3.58, 5.42, 12.41], [1.81, 0.49, 12.67], [2.15, 5.9, 12.6], [1.1, 2.86, 13.1], [1.08, 8.54, 13.26], [4.1, 4.93, 13.77], [4.2, 10.21, 13.91], [0.19, 3.63, 14.39], [0.19, 9.07, 14.39], [4.2, 7.92, 14.87], [4.1, 2.33, 15.0], [1.08, 9.58, 15.51], [1.15, 4.3, 15.66], [2.15, 1.3, 16.13], [1.99, 6.59, 16.14], [3.57, 1.81, 16.34], [3.57, 7.26, 16.34], [1.13, 0.0, 16.67], [1.13, 5.44, 16.67], [4.43, 0.67, 16.87], [4.6, 5.95, 16.88], [3.6, 2.96, 17.35], [3.53, 8.56, 17.5], [1.66, 4.93, 18.01], [1.75, 10.21, 18.14], [2.63, 3.63, 18.62], [2.64, 9.07, 18.62], [1.75, 7.92, 19.11], [1.66, 2.33, 19.24], [3.53, 9.58, 19.75], [3.6, 4.3, 19.9], [4.6, 1.3, 20.37], [4.43, 6.59, 20.38], [1.13, 1.81, 20.58], [1.13, 7.26, 20.58], [3.57, 0.0, 20.91], [3.57, 5.44, 20.91], [1.99, 0.67, 21.1], [2.15, 5.95, 21.12], [1.15, 2.96, 21.59], [1.08, 8.56, 21.74], [4.1, 4.93, 22.24], [4.2, 10.21, 22.38], [0.19, 3.63, 22.86], [0.19, 9.07, 22.86], [4.2, 7.92, 23.34], [4.1, 2.33, 23.48], [1.07, 9.58, 24.0], [1.22, 4.42, 24.0], [2.22, 1.2, 24.66], [1.85, 6.84, 24.42], [3.62, 1.77, 24.83], [3.48, 7.45, 24.87], [1.19, 10.79, 25.29], [1.16, 5.6, 24.96], [4.53, 0.69, 25.38], [4.49, 5.87, 25.22], [3.6, 2.97, 25.77], [3.56, 8.45, 26.26], [1.88, 5.18, 26.23], [1.77, 10.08, 26.73], [3.51, 4.57, 26.34], [2.59, 8.96, 27.44], [1.67, 7.76, 27.71], [3.28, 9.43, 28.68], [4.48, 4.86, 27.64], [4.77, 6.43, 29.47], [1.56, 6.86, 29.24], [4.05, 5.13, 29.11], [2.53, 5.39, 29.05], [4.49, 3.92, 29.86], [4.6, 5.36, 49.38], [3.38, 4.09, 48.57], [0.37, 9.46, 48.74], [4.24, 0.07, 49.45], [4.05, 7.91, 48.53], [1.62, 7.79, 48.43], [4.55, 2.53, 48.38], [2.06, 2.47, 48.29], [2.06, 10.19, 47.96], [3.27, 0.92, 47.91], [0.38, 6.38, 47.79], [2.05, 5.15, 47.56], [4.53, 9.8, 46.9], [2.83, 8.47, 46.92], [0.74, 2.83, 46.65], [4.43, 4.58, 46.81], [4.28, 1.32, 46.17], [1.85, 1.16, 46.0], [4.14, 7.05, 46.04], [1.65, 6.98, 45.89], [2.32, 3.54, 45.56], [2.91, 5.42, 45.51], [0.55, 10.67, 45.2], [2.27, 9.54, 45.24], [4.84, 3.01, 44.49], [3.02, 1.97, 44.44], [0.51, 7.18, 44.16], [4.73, 9.04, 44.11], [4.16, 5.53, 43.81], [1.74, 5.46, 43.71], [4.19, 0.49, 43.6], [1.72, 0.42, 43.5], [2.34, 7.79, 43.26], [2.96, 9.67, 43.16], [0.5, 4.03, 42.86], [2.37, 3.02, 42.86], [4.82, 7.22, 42.08], [2.95, 6.2, 42.07], [0.52, 0.56, 41.77], [4.78, 2.44, 41.68], [4.16, 9.81, 41.44], [1.74, 9.74, 41.33], [4.19, 4.77, 41.23], [1.72, 4.7, 41.12], [2.34, 1.19, 40.88], [2.96, 3.07, 40.78], [0.5, 8.31, 40.49], [2.37, 7.3, 40.48], [4.82, 0.61, 39.7], [2.95, 10.48, 39.69], [0.52, 4.84, 39.4], [4.78, 6.73, 39.3], [4.16, 3.21, 39.06], [1.74, 3.14, 38.95], [4.19, 9.05, 38.85], [1.72, 8.98, 38.74], [2.34, 5.47, 38.5], [2.96, 7.35, 38.4], [0.5, 1.71, 38.11], [2.37, 0.7, 38.1], [4.82, 4.9, 37.32], [2.95, 3.88, 37.32], [0.52, 9.12, 37.02], [4.78, 0.12, 36.92], [4.16, 7.49, 36.68], [1.74, 7.42, 36.58], [4.19, 2.45, 36.47], [1.72, 2.36, 36.32], [2.3, 9.75, 36.06], [2.97, 0.73, 36.0], [0.54, 5.95, 35.76], [2.4, 4.92, 35.72], [4.76, 9.23, 34.89], [2.97, 8.16, 34.94], [0.47, 2.48, 34.64], [4.76, 4.36, 34.64], [4.11, 0.89, 34.29], [1.7, 0.81, 34.09], [4.28, 6.78, 34.19], [1.81, 6.59, 34.08], [2.04, 3.29, 33.43], [3.13, 5.05, 33.59], [0.45, 10.28, 33.21], [2.14, 8.92, 33.13], [4.56, 2.69, 32.62], [2.84, 1.53, 32.4], [0.77, 6.98, 32.41], [4.54, 8.6, 32.05], [4.47, 5.44, 32.09], [2.03, 5.42, 31.81], [4.11, 0.13, 31.74], [1.66, 10.84, 31.56], [1.85, 7.79, 30.64], [2.94, 9.43, 31.16], [0.87, 3.81, 31.51], [2.17, 2.54, 30.85]], "largest_force_eV_per_A": 0.063}, "notes_on_the_results": {"warnings": ["Alone, the slab of AlPO₄ has states deep in its gap, as a face that isn't fully reconstructed does. Its bare levels, the dipole and the work may therefore be far from a real surface's, and so may the line-up where the crystals hardly bond.", "In the slab of HfO₂, the elements' potentials have shifted from the bulk's by amounts that differ by 0.36 eV, and their mean places its edges.", "The joined cell has rearranged, moving an atom of Al in AlPO₄ by 1.5 Å, and another search could end elsewhere.", "Alone, the slab of AlPO₄ has rearranged, moving an atom of Al by 1.4 Å, much as in the joined cell. Its bare levels are that slab's, and the work is measured against it."]}, "run_times": ["structure search with the learned potential PET-MAD and D3 (186 atoms): 957 s on 16 vCPUs (AMD EPYC).", "r²SCAN+rVV10 potentials and edges of a bulk crystal in our DFT code, 2 runs (12 to 18 atoms): 5 to 10 s each on 16 vCPUs (AMD EPYC, Intel Xeon).", "HSE06 band edges of a bulk crystal in our DFT code, 2 runs (12 to 18 atoms): 11 to 13 s each on 16 vCPUs (AMD EPYC).", "r²SCAN+rVV10 relaxation of a slab in our DFT code, 3 runs (90 to 186 atoms): 102 to 1,667 s each on 16 vCPUs (AMD EPYC, Intel Xeon).", "r²SCAN+rVV10 single point of a slab in our DFT code, 3 runs (90 to 186 atoms): 37 to 192 s each on 16 vCPUs (Intel Xeon)."]}